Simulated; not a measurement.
{"material": "Fm-3m Pd(111) on P312 SrGeTeO₆(0001)", "family": "metals on semiconductors and insulators", "design": {"substrate": "SrGeTeO6", "film": "Pd", "fit": 1}, "method": "One abrupt interface between two stoichiometric slabs in vacuum, at 0 K, with the film strained to the substrate. Indices are on the axes of each space group's standard setting. Each crystal was relaxed beforehand in r²SCAN+rVV10 in VASP. The learned potential PET-MAD ranked its faces and endings, and with D3 chose the arrangement, and but for magnetic metals and some other magnets set the film's thinning and inner displacements and each slab's far face, which DFT holds as they are. r²SCAN+rVV10 in our DFT code (PAW, 480 eV, dipole correction) relaxed up to 6 Å on each side of the interface, and the same atoms of each slab alone, for up to three pairs of endings. The values are those of the pair with the highest work of separation less the cost of its two cuts, which is the potential's less what the bare slabs gain in DFT. Band edges are those of the unstrained bulk crystals in HSE06, plus any spin–orbit shift from r²SCAN in VASP, lined up by the atoms' potentials in each slab's middle, and followed to the interface along any field there.", "check_against_measurements": {"summary": "The barriers were compared with published measurements on 249 pairs, whatever face was measured and with a pair's two barriers related by its measured gap, and were 0.45 eV off for electrons and 0.53 for holes (root mean square), with the largest misses on wide gaps. Their differences between two substrates under one metal beat predicting none, though for electrons only narrowly without the gaps of over 5 eV, but those between two metals on one substrate didn't: they were 0.44 eV off against 0.38, though 70% of those measured at 0.2 eV or more had the right sign. The works were compared with those of 62 pairs, mostly from liquid drops on ceramics or glass and then raised by 28% (the median by which the solid metals' calculated surface energies exceed their liquids' measured surface tensions), and were 0.76 J/m² too high on average, most of all on nitrides, SiC and diamond, and their differences were worse than predicting none (1.04 against 0.54 J/m²). The dipole is unchecked. Where two metals' barriers were calculated to differ by 0.65 eV or more, the measured difference was typically a third of that, so a ranking of metals is the calculation's, and may not hold in real contacts. The 25 electron barriers that were calculated at 0.6 eV or less, with 1.5 eV or more for holes, were 0.5 eV too low on average. About a fifth of the library was added after this comparison: most of its magnets, ordered alloys and semimetals, every crystal of over 24 atoms, and those with Pr, Nd or a noble gas. Eleven electron barriers with those metals, seven of them Cr's, were then 0.77 eV off, or 0.43 without Cr on BN, which was 2.2 eV too low. Three more were stopped unfinished.", "properties": {"electron barrier": {"bar": "missed, with an error in a change of substrate of 0.63 eV, against a bar of 0.40 and 1.31 for predicting no change", "least_change_taken_as_resolved": "0.65 eV"}, "hole barrier": {"bar": "missed, with an error in a change of substrate of 0.80 eV, against a bar of 0.40 and 1.71 for predicting no change", "least_change_taken_as_resolved": "0.8 eV"}}, "failed": {"a barrier's change between two metals on one substrate": "an error of 0.44 eV, against a bar of 0.40 and 0.38 for predicting no change", "work of separation": "an error in a change of 1.04 J/m², against a bar of 0.45 and 0.54 for predicting no change"}}, "known_limit": "Against measurements of liquid metals on crystals with a gap, this method's works of separation did worse than predicting no change. They are those of ideal, clean faces, and can be many times the measured ones, above all on diamond, SiC and nitrides.", "warnings": ["Nothing tests how far the two crystals would react in time, or whether this interface could be grown. Other faces, endings or oxygen contents can give very different values."], "caution": "Some of these results are doubtful; see the notes after them.", "substrate": {"formula": "SrGeTeO6", "space_group": "P312", "lattice_lengths_A": [5.067, 5.067, 5.397], "face": "(0001)", "cells_in_the_ending": 2, "outer_planes_before_relaxing": "Sr, O₆ at 1.6 Å, Ge₂Te₂ at 2.7 Å", "on_the_relaxed_bare_face": "each element's outermost atom lies at a depth of 0.0 Å for Sr, 1.1 Å for O, 2.2 Å for Te and 2.2 Å for Ge", "hse06_gap_eV": 5.25, "r2scan_rvv10_gap_without_spin_orbit_coupling_eV": 4.07, "spin_orbit_coupling_included": true, "bare_ionisation_energy_eV": 5.62, "bare_electron_affinity_eV": 0.37}, "film": {"formula": "Pd", "space_group": "Fm-3m", "lattice_lengths_A": [3.897, 3.897, 3.897], "face": "(111)", "cells_in_the_ending": 1, "outer_planes_before_relaxing": "Pd, Pd at 2.3 Å", "note": "The lattice lengths are the unstrained crystal's, and the bare levels the strained film's.", "bare_work_function_eV": 5.27}, "fit": "13 cells of Pd(111) on 4 of SrGeTeO₆(0001), with [3-41] along [11-20], in 88.9 Å² and 222 atoms; the film is strained by +2.0% and +2.0% in the plane and −1.7% along its normal", "values": {"electron_barrier_eV": 3.71, "hole_barrier_eV": 1.54, "work_of_separation_J_per_m2": 0.5, "shortest_distance_across_A": 2.88, "interface_dipole_eV": 1.19}, "standard_errors": {}, "definitions": {"electron_barrier_eV": "The substrate's conduction edge less the Fermi level.", "hole_barrier_eV": "The Fermi level less the substrate's valence edge.", "work_of_separation_J_per_m2": "The energy to part the interface into two relaxed slabs, with the film still strained.", "shortest_distance_across_A": "The shortest distance between an atom of the substrate and one of the film.", "interface_dipole_eV": "How far joining raises the film's levels against the substrate's, from where a common vacuum level puts them."}, "search": ["the learned potential PET-MAD, with D3's dispersion, relaxed 32 placings, and has a work of separation of 0.65 J/m² for this one", "SrGeTeO₆(0001) is made neutral by a partly filled outer plane, and ends, before relaxing and in 2 cells of its face, in Sr, O₆ at 1.6 Å, Ge₂Te₂ at 2.7 Å"], "other_endings": [], "bonding": "shortest distance across 2.88 Å (Pd–Sr, the film's atom first); contacts within 1.17 times their covalent radii and 0.7 Å of both atoms' shortest: Pd–Sr 6.7 per nm² at 2.88–3.24 Å", "structure": {"cell_A": [[-10.134, 0.0, 0.0], [5.067, -8.777, 0.0], [0.0, 0.0, 48.0]], "symbols": "Sr O O O O O O Ge Te Ge Te O O O O O O Sr Sr O O O O O O Ge Te Ge Te O O O O O O Sr Sr O O O O O O Ge Te Ge Te O O O O O O Sr Sr O O O O O O Ge Te Ge Te O O O O O O Sr Sr O O O O O O Ge Te Ge Te O O O O O O Sr Sr O O O O O O Ge Te Ge Te O O O O O O Sr Sr O O O O O O Ge Te Ge Te O O O O O O Sr Sr O O O O O O Ge Te Ge Te O O O O O O Sr Pd Pd Pd Pd Pd Pd Pd Pd Pd Pd Pd Pd Pd Pd Pd Pd Pd Pd Pd Pd Pd Pd Pd Pd Pd Pd Pd Pd Pd Pd Pd Pd Pd Pd Pd Pd Pd Pd Pd Pd Pd Pd Pd Pd Pd Pd Pd Pd Pd Pd Pd Pd Pd Pd Pd Pd Pd Pd Pd Pd Pd Pd Pd Pd Pd Pd Pd Pd Pd Pd Pd Pd Pd Pd Pd Pd Pd Pd", "substrate_atoms": 144, "positions_from_the_learned_potential_A": [[-7.54, -4.41, 6.86], [-1.53, -6.02, 8.07], [0.65, -4.41, 8.09], [-1.53, -2.66, 8.03], [-6.58, -6.14, 8.01], [-4.59, -4.42, 7.98], [-4.14, -7.07, 8.06], [-2.54, -1.5, 9.11], [-0.03, -2.95, 9.17], [-5.05, -5.81, 9.15], [-2.5, -7.29, 9.1], [-0.98, -1.65, 10.23], [-0.6, -4.44, 10.23], [-3.45, -2.76, 10.21], [-3.5, -6.03, 10.19], [-5.7, -4.38, 10.2], [-6.01, -7.08, 10.21], [-7.6, -4.38, 11.85], [-2.53, -4.4, 11.85], [-1.56, -6.05, 13.47], [0.6, -4.4, 13.47], [-1.58, -2.71, 13.47], [-6.63, -6.05, 13.47], [-4.46, -4.4, 13.47], [-4.11, -7.1, 13.47], [-2.53, -1.46, 14.54], [0.0, -2.93, 14.54], [-5.07, -5.85, 14.54], [-2.53, -7.31, 14.54], [-0.98, -1.66, 15.62], [-0.6, -4.4, 15.62], [-3.49, -2.71, 15.62], [-3.51, -6.05, 15.62], [-5.67, -4.4, 15.62], [-6.02, -7.1, 15.62], [2.53, -4.39, 17.24], [-2.53, -4.39, 17.24], [-1.56, -6.05, 18.87], [0.6, -4.4, 18.87], [-1.58, -2.71, 18.87], [-6.63, -6.05, 18.87], [-4.46, -4.4, 18.87], [-4.11, -7.1, 18.87], [-2.53, -1.46, 19.94], [0.0, -2.93, 19.94], [-5.07, -5.85, 19.94], [-2.53, -7.31, 19.94], [-0.98, -1.66, 21.02], [-0.6, -4.4, 21.02], [-3.49, -2.71, 21.02], [-3.51, -6.05, 21.02], [-5.67, -4.4, 21.02], [-6.02, -7.1, 21.02], [2.53, -4.39, 22.68], [-2.53, -4.38, 22.67], [-1.56, -6.05, 24.26], [0.62, -4.39, 24.27], [-1.57, -2.72, 24.27], [-6.65, -6.02, 24.28], [-4.46, -4.44, 24.24], [-4.16, -7.11, 24.25], [-2.51, -1.46, 25.34], [0.03, -2.89, 25.39], [-5.12, -5.86, 25.38], [-2.57, -7.33, 25.32], [-1.03, -1.72, 26.48], [-0.58, -4.41, 26.42], [-3.53, -2.65, 26.43], [-3.54, -6.05, 26.39], [-5.63, -4.4, 26.45], [-6.0, -7.11, 26.44], [-2.54, -4.38, 27.64], [-10.08, -0.02, 6.86], [-4.07, -1.63, 8.07], [-1.89, -0.03, 8.09], [1.0, -7.05, 8.03], [-9.12, -1.75, 8.01], [-7.13, -0.03, 7.98], [-6.67, -2.68, 8.06], [-0.01, -5.89, 9.11], [2.51, -7.33, 9.17], [-7.58, -1.42, 9.15], [-5.03, -2.91, 9.1], [1.56, -6.03, 10.23], [-3.13, -0.05, 10.23], [-0.92, -7.15, 10.21], [-6.03, -1.64, 10.19], [-3.17, -8.77, 10.2], [-8.54, -2.69, 10.21], [-5.07, -8.77, 11.85], [-5.07, -0.01, 11.85], [-4.09, -1.66, 13.47], [-1.93, -0.01, 13.47], [0.95, -7.1, 13.47], [-9.16, -1.66, 13.47], [-7.0, -0.01, 13.47], [-6.65, -2.71, 13.47], [0.0, -5.85, 14.54], [2.53, -7.31, 14.54], [-7.6, -1.46, 14.54], [-5.07, -2.93, 14.54], [1.56, -6.05, 15.62], [-3.14, -0.01, 15.62], [-0.95, -7.1, 15.62], [-6.04, -1.66, 15.62], [-8.21, -0.01, 15.62], [-8.55, -2.71, 15.62], [0.0, 0.0, 17.24], [-5.07, 0.0, 17.24], [-4.09, -1.66, 18.87], [-1.93, -0.01, 18.87], [0.95, -7.1, 18.87], [-9.16, -1.66, 18.87], [-7.0, -0.01, 18.87], [-6.65, -2.71, 18.87], [0.0, -5.85, 19.94], [2.53, -7.31, 19.94], [-7.6, -1.46, 19.94], [-5.07, -2.93, 19.94], [1.56, -6.05, 21.02], [-3.14, -0.01, 21.02], [-0.95, -7.1, 21.02], [-6.04, -1.66, 21.02], [-8.21, -0.01, 21.02], [-8.55, -2.71, 21.02], [-0.02, -0.01, 22.68], [-5.06, -0.0, 22.67], [-4.08, -1.68, 24.25], [-1.93, -0.01, 24.28], [0.94, -7.12, 24.29], [-9.16, -1.61, 24.27], [-6.97, -0.02, 24.26], [-6.67, -2.7, 24.24], [0.02, -5.84, 25.34], [2.54, -7.3, 25.41], [-7.62, -1.46, 25.38], [-5.09, -2.96, 25.32], [1.48, -6.13, 26.5], [-3.14, -0.05, 26.42], [-1.03, -6.98, 26.45], [-6.04, -1.67, 26.39], [-8.13, -0.01, 26.46], [-8.51, -2.71, 26.43], [-0.06, -8.71, 27.64], [3.82, -8.52, 41.14], [-0.08, -0.87, 38.93], [1.09, -2.0, 36.75], [3.84, -8.52, 34.55], [-0.07, -0.88, 32.33], [-1.65, -1.32, 30.11], [3.04, -5.82, 41.14], [-5.93, -6.95, 38.93], [-4.76, -8.07, 36.75], [3.04, -5.83, 34.54], [-5.92, -6.95, 32.33], [2.64, -7.39, 30.1], [-4.37, -6.5, 41.14], [-3.2, -7.62, 38.93], [-2.03, -8.75, 36.75], [-4.38, -6.5, 34.57], [-3.23, -7.64, 32.4], [-4.76, -8.08, 30.09], [-7.88, -3.12, 41.14], [-6.71, -4.25, 38.93], [-5.54, -5.37, 36.75], [-7.87, -3.13, 34.56], [-6.71, -4.26, 32.33], [1.87, -4.69, 30.09], [-5.15, -3.8, 41.14], [-3.98, -4.92, 38.93], [-2.81, -6.05, 36.75], [-5.16, -3.8, 34.57], [-4.0, -4.93, 32.4], [-5.53, -5.37, 30.09], [-2.42, -4.47, 41.14], [-1.25, -5.6, 38.93], [-0.08, -6.72, 36.75], [-2.43, -4.46, 34.57], [-1.26, -5.58, 32.41], [-2.82, -6.07, 30.23], [-8.65, -0.42, 41.14], [-7.49, -1.54, 38.93], [-6.32, -2.67, 36.75], [-8.66, -0.43, 34.56], [-7.49, -1.56, 32.36], [1.09, -2.0, 30.09], [-5.93, -1.09, 41.14], [-4.76, -2.22, 38.93], [-3.59, -3.35, 36.75], [-5.94, -1.08, 34.58], [-4.8, -2.22, 32.44], [-6.32, -2.66, 30.12], [-3.2, -1.77, 41.14], [-2.03, -2.9, 38.93], [-0.86, -4.02, 36.75], [-3.2, -1.76, 34.57], [-2.03, -2.87, 32.4], [-3.63, -3.32, 30.26], [-0.47, -2.44, 41.14], [0.7, -3.57, 38.93], [1.87, -4.7, 36.75], [-0.46, -2.45, 34.55], [0.73, -3.57, 32.36], [-0.85, -4.01, 30.22], [-1.64, -7.17, 41.14], [-0.47, -8.3, 38.93], [-4.37, -0.65, 36.75], [-1.65, -7.16, 34.58], [-0.5, -8.27, 32.42], [-2.05, -8.74, 30.19], [1.09, -7.85, 41.14], [-2.81, -0.19, 38.93], [-1.64, -1.32, 36.75], [1.09, -7.84, 34.56], [-2.77, -0.17, 32.39], [-4.36, -0.65, 30.33], [0.31, -5.15, 41.14], [1.48, -6.27, 38.93], [2.65, -7.4, 36.75], [0.32, -5.15, 34.56], [1.49, -6.27, 32.35], [-0.1, -6.69, 30.19]], "relaxed_positions_A": [[-7.54, -4.41, 6.86], [-1.53, -6.02, 8.07], [0.65, -4.41, 8.09], [-1.53, -2.66, 8.03], [-6.58, -6.14, 8.01], [-4.59, -4.42, 7.98], [-4.14, -7.07, 8.06], [-2.54, -1.5, 9.11], [-0.03, -2.95, 9.17], [-5.05, -5.81, 9.15], [-2.5, -7.29, 9.1], [-0.98, -1.65, 10.23], [-0.6, -4.44, 10.23], [-3.45, -2.76, 10.21], [-3.5, -6.03, 10.19], [-5.7, -4.38, 10.2], [-6.01, -7.08, 10.21], [-7.6, -4.38, 11.85], [-2.53, -4.4, 11.85], [-1.56, -6.05, 13.47], [0.6, -4.4, 13.47], [-1.58, -2.71, 13.47], [-6.63, -6.05, 13.47], [-4.46, -4.4, 13.47], [-4.11, -7.1, 13.47], [-2.53, -1.46, 14.54], [0.0, -2.93, 14.54], [-5.07, -5.85, 14.54], [-2.53, -7.31, 14.54], [-0.98, -1.66, 15.62], [-0.6, -4.4, 15.62], [-3.49, -2.71, 15.62], [-3.51, -6.05, 15.62], [-5.67, -4.4, 15.62], [-6.02, -7.1, 15.62], [2.53, -4.39, 17.24], [-2.53, -4.39, 17.24], [-1.56, -6.05, 18.87], [0.6, -4.4, 18.87], [-1.58, -2.71, 18.87], [-6.63, -6.05, 18.87], [-4.46, -4.4, 18.87], [-4.11, -7.1, 18.87], [-2.53, -1.46, 19.94], [0.0, -2.93, 19.94], [-5.07, -5.85, 19.94], [-2.53, -7.31, 19.94], [-0.98, -1.66, 21.02], [-0.6, -4.4, 21.02], [-3.49, -2.71, 21.02], [-3.51, -6.05, 21.02], [-5.67, -4.4, 21.02], [-6.02, -7.1, 21.02], [2.52, -4.39, 22.66], [-2.53, -4.38, 22.65], [-1.56, -6.04, 24.28], [0.62, -4.38, 24.31], [-1.57, -2.73, 24.32], [-6.66, -6.02, 24.31], [-4.46, -4.42, 24.28], [-4.15, -7.1, 24.27], [-2.51, -1.46, 25.36], [0.03, -2.89, 25.43], [-5.12, -5.86, 25.4], [-2.57, -7.33, 25.33], [-1.05, -1.74, 26.52], [-0.55, -4.41, 26.46], [-3.55, -2.62, 26.46], [-3.55, -6.07, 26.42], [-5.6, -4.4, 26.48], [-6.01, -7.11, 26.46], [-2.55, -4.36, 27.59], [-10.08, -0.02, 6.86], [-4.07, -1.63, 8.07], [-1.89, -0.03, 8.09], [1.0, -7.05, 8.03], [-9.12, -1.75, 8.01], [-7.13, -0.03, 7.98], [-6.67, -2.68, 8.06], [-0.01, -5.89, 9.11], [2.51, -7.33, 9.17], [-7.58, -1.42, 9.15], [-5.03, -2.91, 9.1], [1.56, -6.03, 10.23], [-3.13, -0.05, 10.23], [-0.92, -7.15, 10.21], [-6.03, -1.64, 10.19], [-3.17, -8.77, 10.2], [-8.54, -2.69, 10.21], [-5.07, -8.77, 11.85], [-5.07, -0.01, 11.85], [-4.09, -1.66, 13.47], [-1.93, -0.01, 13.47], [0.95, -7.1, 13.47], [-9.16, -1.66, 13.47], [-7.0, -0.01, 13.47], [-6.65, -2.71, 13.47], [0.0, -5.85, 14.54], [2.53, -7.31, 14.54], [-7.6, -1.46, 14.54], [-5.07, -2.93, 14.54], [1.56, -6.05, 15.62], [-3.14, -0.01, 15.62], [-0.95, -7.1, 15.62], [-6.04, -1.66, 15.62], [-8.21, -0.01, 15.62], [-8.55, -2.71, 15.62], [0.0, 0.0, 17.24], [-5.07, 0.0, 17.24], [-4.09, -1.66, 18.87], [-1.93, -0.01, 18.87], [0.95, -7.1, 18.87], [-9.16, -1.66, 18.87], [-7.0, -0.01, 18.87], [-6.65, -2.71, 18.87], [0.0, -5.85, 19.94], [2.53, -7.31, 19.94], [-7.6, -1.46, 19.94], [-5.07, -2.93, 19.94], [1.56, -6.05, 21.02], [-3.14, -0.01, 21.02], [-0.95, -7.1, 21.02], [-6.04, -1.66, 21.02], [-8.21, -0.01, 21.02], [-8.55, -2.71, 21.02], [-0.02, -0.0, 22.66], [-5.06, 0.0, 22.65], [-4.09, -1.68, 24.28], [-1.93, -0.01, 24.3], [0.94, -7.12, 24.32], [-9.17, -1.61, 24.32], [-6.97, -0.02, 24.29], [-6.68, -2.71, 24.28], [0.03, -5.83, 25.36], [2.55, -7.3, 25.42], [-7.63, -1.46, 25.41], [-5.1, -2.95, 25.34], [1.49, -6.15, 26.52], [-3.11, -0.04, 26.45], [-1.04, -6.96, 26.48], [-6.06, -1.69, 26.43], [-8.11, 0.01, 26.5], [-8.53, -2.69, 26.48], [-0.05, -8.7, 27.58], [3.85, -8.55, 41.07], [-0.06, -0.9, 38.86], [1.12, -2.03, 36.67], [3.86, -8.54, 34.47], [-0.06, -0.89, 32.24], [-1.66, -1.32, 30.01], [3.07, -5.85, 41.07], [-5.9, -6.98, 38.86], [-4.73, -8.1, 36.67], [3.07, -5.84, 34.47], [-5.91, -6.95, 32.25], [2.62, -7.4, 30.02], [-4.34, -6.53, 41.07], [-3.17, -7.65, 38.86], [-2.0, -8.78, 36.67], [-4.36, -6.51, 34.49], [-3.22, -7.64, 32.33], [-4.77, -8.07, 30.0], [-7.85, -3.15, 41.07], [-6.68, -4.27, 38.86], [-5.51, -5.4, 36.67], [-7.84, -3.14, 34.48], [-6.7, -4.27, 32.26], [1.86, -4.7, 30.0], [-5.12, -3.82, 41.07], [-3.95, -4.95, 38.86], [-2.78, -6.08, 36.67], [-5.14, -3.81, 34.5], [-4.0, -4.93, 32.33], [-5.55, -5.37, 30.01], [-2.39, -4.5, 41.07], [-1.22, -5.62, 38.86], [-0.05, -6.75, 36.67], [-2.41, -4.46, 34.5], [-1.26, -5.57, 32.35], [-2.83, -6.07, 30.16], [-8.63, -0.45, 41.07], [-7.46, -1.57, 38.86], [-6.29, -2.7, 36.67], [-8.64, -0.45, 34.48], [-7.48, -1.57, 32.28], [1.08, -2.0, 29.98], [-5.9, -1.12, 41.07], [-4.73, -2.25, 38.86], [-3.56, -3.38, 36.67], [-5.93, -1.09, 34.51], [-4.8, -2.23, 32.38], [-6.33, -2.66, 30.04], [-3.17, -1.8, 41.07], [-2.0, -2.92, 38.86], [-0.83, -4.05, 36.67], [-3.18, -1.76, 34.5], [-2.02, -2.86, 32.32], [-3.64, -3.32, 30.2], [-0.44, -2.47, 41.07], [0.72, -3.6, 38.86], [1.89, -4.73, 36.67], [-0.44, -2.46, 34.47], [0.74, -3.57, 32.28], [-0.86, -4.01, 30.15], [-1.61, -7.2, 41.07], [-0.44, -8.33, 38.86], [-4.34, -0.68, 36.67], [-1.64, -7.17, 34.5], [-0.5, -8.27, 32.34], [-2.07, -8.74, 30.11], [1.12, -7.88, 41.07], [-2.78, -0.22, 38.86], [-1.61, -1.35, 36.67], [1.11, -7.85, 34.49], [-2.76, -0.17, 32.31], [-4.36, -0.66, 30.26], [0.34, -5.17, 41.07], [1.5, -6.3, 38.86], [2.67, -7.43, 36.67], [0.34, -5.16, 34.48], [1.5, -6.27, 32.27], [-0.11, -6.69, 30.12]], "largest_force_eV_per_A": 0.075}, "notes_on_the_results": {"warnings": ["SrGeTeO₆'s bare levels, and so the dipole, are those of its partly filled plane, and may be far from a real surface's. So may the line-up, where the crystals hardly bond."]}, "run_times": ["structure search with the learned potential PET-MAD and D3 (222 atoms): 560 s on 16 vCPUs (Intel Xeon).", "r²SCAN+rVV10 potentials and edges of a bulk crystal in our DFT code (9 atoms): 5 s on 16 vCPUs (AMD EPYC).", "HSE06 band edges of a bulk crystal in our DFT code (9 atoms): 10 s on 16 vCPUs (AMD EPYC).", "r²SCAN+rVV10 relaxation of a slab in our DFT code, 3 runs (78 to 222 atoms): 48 to 1,099 s each on 16 vCPUs (Intel Xeon).", "r²SCAN+rVV10 single point of a slab in our DFT code (222 atoms): 637 s on 60 vCPUs (AMD EPYC).", "r²SCAN+rVV10 single point of a slab in our DFT code, 2 runs (78 to 144 atoms): 165 to 342 s each on 16 vCPUs (Intel Xeon)."]}